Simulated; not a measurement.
{"formula": "BaSr7Nb8O24", "space_group": "Pm-3m", "property": "Bader charges", "method": {"name": "r²SCAN, with Bader's analysis of the density", "program": "our DFT code", "known_error": "In our tests on over 100 crystals, our DFT code's and VASP's mean charges of an element differed by 0.01 e in the median, and by about 0.3 e at most, in perchlorates, where our DFT code's match a calculation with all the electrons."}, "notes": ["A Bader charge is not an oxidation state: in a salt it's usually smaller, and in an alloy it also counts how the atoms share the space.", "Our own script averages the atoms' charges, and gives any maximum of the density on a bond between two like atoms of a non-metal or metalloid to those atoms.", "Electrons between the atoms, as in an electride, count as an atom's unless the density has a maximum there."], "structure": {"cell": {"a": 8.092}, "sites": [["Ba", "1a", 0, 0, 0], ["Sr", "1b", 0.5, 0.5, 0.5], ["Sr", "3c", 0, 0.5, 0.5], ["Sr", "3d", 0.5, 0, 0], ["Nb", "8g", 0.2509, 0.2509, 0.2509], ["O", "12i", 0, 0.2529, 0.2529], ["O", "12j", 0.5, 0.2508, 0.2508]], "relaxed_in": "r²SCAN", "starting_structure": "a guess, made by putting other elements into another crystal's structure, and relaxing or resizing it with learned potentials"}, "values": {"mean_charges_e": {"Ba": 1.55, "Sr": 1.63, "Nb": 2.48, "O": -1.37}, "mean_basin_volumes_Å3": {"Ba": 21.2, "Sr": 16.6, "Nb": 9.8, "O": 13.1}}, "ground_state": {"method": "r²SCAN", "program": "our DFT code", "energy_above_hull_meV_per_atom": 3, "magnetic_order": "none"}, "run_times": {"this_property": ["Our DFT code, r²SCAN single point with Bader charges (40 atoms, 256 k-points): 37 s on 16 vCPUs (Intel Xeon)."]}}